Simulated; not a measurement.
{"material": "R-3m CsICl₂(01-12) on Pnnm OsAs₂(001)", "family": "junctions of semiconductors and insulators", "design": {"substrate": "OsAs2", "film": "CsICl2", "fit": 1}, "method": "One abrupt interface between two stoichiometric slabs in vacuum, at 0 K, with the film strained to the substrate. Indices are on the axes of each space group's standard setting. Each crystal was relaxed beforehand in r²SCAN+rVV10 in VASP. The learned potential PET-MAD ranked its faces and endings, and with D3 chose the arrangement, and but for magnetic metals and some other magnets set the film's thinning and inner displacements and each slab's far face, which DFT holds as they are. r²SCAN+rVV10 in our DFT code (PAW, 480 eV, dipole correction) relaxed up to 6 Å on each side of the interface, and the same atoms of each slab alone, for up to three pairs of endings. The values are those of the pair with the highest work of separation less the cost of its two cuts, which is the potential's less what the bare slabs gain in DFT. Band edges are those of the unstrained bulk crystals in HSE06, plus any spin–orbit shift from r²SCAN in VASP, lined up by the atoms' potentials in each slab's middle, and followed to the interface along any field there.", "check_against_measurements": {"summary": "The valence offsets were compared with published measurements on 103 pairs, whatever face was measured, and the conduction offsets on 40, many of them derived from measured gaps. They were 0.91 and 0.93 eV off (root mean square). Half of the valence offsets were within 0.38 eV, but 19 missed by over 1 eV, and the worst by 3.9 eV. Sorted afterwards, those with a face that is said to be made neutral by a partly filled plane, or with a warning of a field, did no better than predicting no change, and those with a gap of over 6 eV were about 1.2 eV off. The work and the dipole are unchecked. About a fifth of the library was added after this comparison: most of its magnets, ordered alloys and semimetals, every crystal of over 24 atoms, and those with Pr, Nd or a noble gas.", "properties": {"valence offset": {"bar": "missed, with a mean error in a change of 0.92 eV, against a bar of 0.35 and 1.76 for predicting no change", "least_change_taken_as_resolved": "0.95 eV"}, "conduction offset": {"bar": "missed, with a mean error in a change of 0.70 eV, against a bar of 0.35 and 1.42 for predicting no change", "least_change_taken_as_resolved": "0.95 eV"}}}, "warnings": ["Nothing tests how far the two crystals would react in time, or whether this interface could be grown. Other faces, endings or oxygen contents can give very different values."], "caution": "Some of these results are doubtful; see the notes after them.", "substrate": {"formula": "OsAs2", "space_group": "Pnnm", "lattice_lengths_A": [5.411, 6.197, 3.027], "face": "(001)", "cells_in_the_ending": 1, "outer_planes_before_relaxing": "OsAs₂, OsAs₂ at 1.5 Å", "on_the_relaxed_bare_face": "each element's outermost atom lies at a depth of 0.0 Å for As and 0.1 Å for Os", "hse06_gap_eV": 1.25, "r2scan_rvv10_gap_without_spin_orbit_coupling_eV": 0.81, "spin_orbit_coupling_included": true, "bare_ionisation_energy_eV": 5.33, "bare_electron_affinity_eV": 4.08}, "film": {"formula": "CsICl2", "space_group": "R-3m", "lattice_lengths_A": [6.236, 6.236, 12.248], "face": "(01-12)", "cells_in_the_ending": 1, "outer_planes_before_relaxing": "Cl, CsI at 1.7 Å", "on_the_relaxed_bare_face": "each element's outermost atom lies at a depth of 0.0 Å for Cl, 1.7 Å for I and 1.8 Å for Cs", "note": "The lattice lengths are the unstrained crystal's, and the bare levels the strained film's.", "hse06_gap_eV": 3.21, "r2scan_rvv10_gap_without_spin_orbit_coupling_eV": 2.47, "spin_orbit_coupling_included": true, "bare_ionisation_energy_eV": 6.86, "bare_electron_affinity_eV": 3.65}, "fit": "1 cell of CsICl₂(01-12) on 1 of OsAs₂(001), with [01-1-1] along [100], in 33.5 Å² and 65 atoms; the film is strained by −0.6% and −0.6% in the plane and +0.7% along its normal", "values": {"valence_offset_eV": 0.14, "conduction_offset_eV": 2.09, "work_of_separation_J_per_m2": 1.27, "shortest_distance_across_A": 2.4, "interface_dipole_eV": 1.67, "alignment": "between types I and II, as the two valence edges are nearly level"}, "standard_errors": {}, "definitions": {"valence_offset_eV": "The film's valence edge less the substrate's.", "conduction_offset_eV": "The film's conduction edge less the substrate's.", "work_of_separation_J_per_m2": "The energy to part the interface into two relaxed slabs, with the film still strained.", "shortest_distance_across_A": "The shortest distance between an atom of the substrate and one of the film.", "interface_dipole_eV": "How far joining raises the film's levels against the substrate's, from where a common vacuum level puts them."}, "search": ["the learned potential PET-MAD, with D3's dispersion, relaxed 32 placings, and has a work of separation of 1.30 J/m² for this one", "OsAs₂ ends, before relaxing and in one cell of its face, in OsAs₂, OsAs₂ at 1.5 Å", "CsICl₂ ends, before relaxing and in one cell of its face, in Cl, CsI at 1.7 Å"], "other_endings": [], "bonding": "shortest distance across 2.40 Å (Cl–Os, the film's atom first); contacts within 1.17 times their covalent radii and 0.7 Å of both atoms' shortest: Cl–Os 3.0 per nm² at 2.40 Å, I–Os 3.0 per nm² at 2.79 Å", "structure": {"cell_A": [[5.411, 0.0, 0.0], [0.0, 6.197, 0.0], [0.0, 0.0, 57.6]], "symbols": "Os As As Os As As Os As As Os As As Os As As Os As As Os As As Os As As Os As As Os As As Os As As Os As As Os As As Os As As Os As As Cl Cs I Cl Cl Cs I Cl Cl Cs I Cl Cl Cs I Cl Cl Cs I Cl", "substrate_atoms": 45, "positions_from_the_learned_potential_A": [[0.0, 0.0, 7.21], [4.51, 4.0, 7.06], [0.91, 2.19, 7.05], [2.7, 3.1, 8.56], [1.79, 5.36, 8.5], [3.63, 0.84, 8.5], [5.41, 0.0, 10.08], [4.49, 3.93, 10.07], [0.92, 2.27, 10.07], [2.71, 3.1, 11.58], [1.77, 5.37, 11.59], [3.64, 0.83, 11.59], [0.0, 0.0, 13.12], [4.49, 3.93, 13.12], [0.92, 2.27, 13.12], [2.71, 3.1, 14.63], [1.78, 5.37, 14.63], [3.63, 0.83, 14.63], [0.0, 0.0, 16.14], [4.49, 3.93, 16.14], [0.92, 2.27, 16.14], [2.71, 3.1, 17.66], [1.78, 5.37, 17.66], [3.63, 0.83, 17.66], [0.0, 0.0, 19.17], [4.49, 3.93, 19.17], [0.92, 2.27, 19.17], [2.71, 3.1, 20.68], [1.78, 5.37, 20.68], [3.63, 0.83, 20.68], [0.0, 0.0, 22.2], [4.49, 3.93, 22.2], [0.92, 2.27, 22.2], [2.71, 3.1, 23.72], [1.77, 5.37, 23.73], [3.64, 0.83, 23.74], [0.0, 6.19, 25.25], [4.5, 3.93, 25.22], [0.91, 2.27, 25.22], [2.72, 3.1, 26.73], [1.78, 5.37, 26.83], [3.65, 0.82, 26.85], [0.02, 0.01, 28.29], [4.46, 3.9, 28.21], [0.94, 2.26, 28.12], [2.81, 0.01, 50.55], [3.64, 3.12, 48.71], [0.93, 0.01, 48.88], [4.44, 0.02, 47.12], [0.98, 3.12, 46.4], [1.78, 0.01, 44.69], [4.49, 3.11, 44.69], [2.59, 3.11, 42.99], [4.53, 0.01, 42.31], [5.33, 3.11, 40.61], [2.63, 0.01, 40.61], [0.73, 0.01, 38.91], [2.67, 3.11, 38.23], [3.47, 0.01, 36.53], [0.77, 3.11, 36.53], [4.25, 3.11, 34.89], [1.09, 6.18, 34.15], [1.51, 3.06, 32.79], [4.14, 1.33, 30.37], [1.32, 5.24, 30.05]], "relaxed_positions_A": [[0.0, 0.0, 7.21], [4.51, 4.0, 7.06], [0.91, 2.19, 7.05], [2.7, 3.1, 8.56], [1.79, 5.36, 8.5], [3.63, 0.84, 8.5], [5.41, 0.0, 10.08], [4.49, 3.93, 10.07], [0.92, 2.27, 10.07], [2.71, 3.1, 11.58], [1.77, 5.37, 11.59], [3.64, 0.83, 11.59], [0.0, 0.0, 13.12], [4.49, 3.93, 13.12], [0.92, 2.27, 13.12], [2.71, 3.1, 14.63], [1.78, 5.37, 14.63], [3.63, 0.83, 14.63], [0.0, 0.0, 16.14], [4.49, 3.93, 16.14], [0.92, 2.27, 16.14], [2.71, 3.1, 17.66], [1.78, 5.37, 17.66], [3.63, 0.83, 17.66], [0.0, 0.0, 19.17], [4.49, 3.93, 19.17], [0.92, 2.27, 19.17], [2.71, 3.1, 20.68], [1.78, 5.37, 20.68], [3.63, 0.83, 20.68], [0.0, 0.0, 22.2], [4.49, 3.93, 22.2], [0.92, 2.27, 22.2], [2.71, 3.1, 23.72], [1.78, 5.37, 23.73], [3.63, 0.82, 23.73], [0.0, 6.19, 25.23], [4.51, 3.94, 25.21], [0.91, 2.26, 25.2], [2.72, 3.1, 26.69], [1.78, 5.37, 26.8], [3.64, 0.82, 26.81], [0.02, 0.01, 28.25], [4.46, 3.9, 28.18], [0.95, 2.24, 28.09], [2.76, -0.01, 50.51], [3.59, 3.1, 48.66], [0.88, -0.01, 48.84], [4.39, 0.0, 47.07], [0.93, 3.1, 46.36], [1.73, -0.0, 44.64], [4.44, 3.09, 44.64], [2.54, 3.09, 42.94], [4.48, -0.0, 42.26], [5.29, 3.09, 40.56], [2.58, -0.0, 40.56], [0.68, -0.0, 38.86], [2.62, 3.09, 38.18], [3.43, -0.0, 36.48], [0.72, 3.09, 36.48], [4.19, 3.09, 34.83], [1.03, 6.18, 34.07], [1.46, 3.07, 32.77], [4.02, 1.31, 30.28], [1.33, 5.26, 30.03]], "largest_force_eV_per_A": 0.024}, "notes_on_the_results": {"warnings": ["Alone, the slab of OsAs₂ has states deep in its gap, as a face that isn't fully reconstructed does. Its bare levels, the dipole and the work may therefore be far from a real surface's, and so may the line-up where the crystals hardly bond.", "The slab of CsICl₂ carries a field, by which its levels are put 0.16 eV higher at the interface than in its middle. The values are less sure for that.", "The joined cell has next to no gap in r²SCAN, so the offsets depend on how the states there are filled.", "The joined cell has rearranged, moving an atom of I in CsICl₂ by 2.5 Å, and another search could end elsewhere.", "The crystals have begun to react or mix, and the values include that. These atoms have lost at least half of their shortest bonds to their own crystal, and are bonded to the other: 1 I of CsICl₂ (from Cl to Os) and 1 Cl of CsICl₂ (from I to Os)."]}, "run_times": ["structure search with the learned potential PET-MAD and D3 (65 atoms): 136 s on 16 vCPUs (AMD EPYC).", "r²SCAN+rVV10 potentials and edges of a bulk crystal in our DFT code, 2 runs (4 to 6 atoms): 6 to 11 s each on 16 vCPUs (Intel Xeon).", "HSE06 band edges of a bulk crystal in our DFT code, 2 runs (4 to 6 atoms): 6 to 9 s each on 16 vCPUs (AMD EPYC).", "r²SCAN+rVV10 relaxation of a slab in our DFT code, 3 runs (20 to 65 atoms): 37 to 197 s each on 16 vCPUs (AMD EPYC).", "r²SCAN+rVV10 single point of a slab in our DFT code, 3 runs (20 to 65 atoms): 19 to 105 s each on 16 vCPUs (AMD EPYC, Intel Xeon)."]}